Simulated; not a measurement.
{"series": "O replaced by 2 X (0.7 per nm², or 1/2 for each (1×1) cell of the unreconstructed face), on a rearranged form of bare β-Ga₂O₃(010)", "what_changes": "the halogen X", "about": "These values are gathered from the members' own records, and the series may have further members that aren't given here. A pair of members is compared in the methods that have both. The methods disagree on it if two put it in opposite orders, each by more than any stated margin, and it's otherwise too close to tell if one is within that margin. Signs are counted likewise. A percentage is null where the mean size is within the margin. Agreement between methods doesn't show that they're right.", "quantities": [{"quantity": "the mean energy of O(surface) + 2 HX(g) → 2 X(surface) + H₂O(g), in eV", "methods_and_checks": ["r²SCAN+rVV10, on the lowest structures that a search on learned potentials and DFT's relaxations found. A mean or a change counts from the starting surface. RPBE, rev-vdW-DF2 and HSE06 are single points on the r²SCAN+rVV10 structures and lattice, and of those only rev-vdW-DF2 has dispersion. The cell keeps the untreated lattice, so a modified layer can be strained. Energies have no zero-point, thermal or spin–orbit terms, and none is a barrier. These values haven't been checked against measurements. The starting surface is a rearranged form, which a search with nothing added found below the surface as it was first made."], "members": [{"member": "F", "note": "Back bonds broken in the cell, besides those of the atoms that were exchanged: 2. Added atoms that lie beneath a neighbour: 0.", "r²SCAN+rVV10": -2.51, "RPBE": -1.62, "rev-vdW-DF2": -2.02, "HSE06": -2.22}, {"member": "Cl", "note": "Back bonds broken in the cell, besides those of the atoms that were exchanged: 5. Added atoms that lie beneath a neighbour: 0. Atoms other than H, N, O, S and halogens that lie over 1.2 Å from the starting places that they best match: 1 Ga (up to 1.3 Å). New bonds among the surface's own atoms: 2 Ga–O.", "r²SCAN+rVV10": -3.03, "RPBE": -2.05, "rev-vdW-DF2": -2.58, "HSE06": -2.78}, {"member": "Br", "note": "Back bonds broken in the cell, besides those of the atoms that were exchanged: 5. Added atoms that lie beneath a neighbour: 0. Atoms other than H, N, O, S and halogens that lie over 1.2 Å from the starting places that they best match: 1 Ga (up to 1.3 Å). New bonds among the surface's own atoms: 2 Ga–O.", "r²SCAN+rVV10": -3.38, "RPBE": -2.39, "rev-vdW-DF2": -2.94, "HSE06": -3.11}], "agreement": {"margin": 0.03, "all methods": {"on_each_member's_sign": {"agree": 3, "disagree": 0}, "on_each_pair's_order": {"agree": 3, "disagree": 0}}, "RPBE against r²SCAN+rVV10": {"on_each_member's_sign": {"agree": 3, "disagree": 0}, "on_each_pair's_order": {"agree": 3, "disagree": 0}, "mean_difference": 0.953, "mean_absolute_difference_as_percent_of_the_mean_size": 32.1, "mean_absolute_difference_in_changes_between_members_as_percent_of_their_mean_size": 11.5}, "rev-vdW-DF2 against r²SCAN+rVV10": {"on_each_member's_sign": {"agree": 3, "disagree": 0}, "on_each_pair's_order": {"agree": 3, "disagree": 0}, "mean_difference": 0.46, "mean_absolute_difference_as_percent_of_the_mean_size": 15.5, "mean_absolute_difference_in_changes_between_members_as_percent_of_their_mean_size": 5.7}, "HSE06 against r²SCAN+rVV10": {"on_each_member's_sign": {"agree": 3, "disagree": 0}, "on_each_pair's_order": {"agree": 3, "disagree": 0}, "mean_difference": 0.27, "mean_absolute_difference_as_percent_of_the_mean_size": 9.1, "mean_absolute_difference_in_changes_between_members_as_percent_of_their_mean_size": 4.6}}}, {"quantity": "the rise of the vacuum level over the slab's inside, in eV", "methods_and_checks": ["r²SCAN+rVV10, on the lowest structures that a search on learned potentials and DFT's relaxations found. A mean or a change counts from the starting surface. RPBE, rev-vdW-DF2 and HSE06 are single points on the r²SCAN+rVV10 structures and lattice, and of those only rev-vdW-DF2 has dispersion. The cell keeps the untreated lattice, so a modified layer can be strained. Energies have no zero-point, thermal or spin–orbit terms, and none is a barrier. These values haven't been checked against measurements. The starting surface is a rearranged form, which a search with nothing added found below the surface as it was first made. A rebuilt layer's shift of levels depends on the structure that its search ended in, which all the methods share. In 76 such layers a second search moved it by a mean 22% (0.24 eV) in r²SCAN+rVV10, and by up to 2 eV, with a change of sign. It moved 78 plain overlayers' shifts by a mean 4%, and seven of those by 0.05 to 0.5 eV."], "members": [{"member": "F", "r²SCAN+rVV10": -0.41, "RPBE": -0.39, "rev-vdW-DF2": -0.38, "HSE06": -0.43}, {"member": "Cl", "r²SCAN+rVV10": -0.77, "RPBE": -0.71, "rev-vdW-DF2": -0.73, "HSE06": -0.79}, {"member": "Br", "r²SCAN+rVV10": -0.85, "RPBE": -0.8, "rev-vdW-DF2": -0.83, "HSE06": -0.88}], "agreement": {"margin": 0.03, "all methods": {"on_each_member's_sign": {"agree": 3, "disagree": 0}, "on_each_pair's_order": {"agree": 3, "disagree": 0}}, "RPBE against r²SCAN+rVV10": {"on_each_member's_sign": {"agree": 3, "disagree": 0}, "on_each_pair's_order": {"agree": 3, "disagree": 0}, "mean_difference": 0.0433, "mean_absolute_difference_as_percent_of_the_mean_size": 6.4, "mean_absolute_difference_in_changes_between_members_as_percent_of_their_mean_size": 9.1}, "rev-vdW-DF2 against r²SCAN+rVV10": {"on_each_member's_sign": {"agree": 3, "disagree": 0}, "on_each_pair's_order": {"agree": 3, "disagree": 0}, "mean_difference": 0.03, "mean_absolute_difference_as_percent_of_the_mean_size": 4.4, "mean_absolute_difference_in_changes_between_members_as_percent_of_their_mean_size": 4.5}, "HSE06 against r²SCAN+rVV10": {"on_each_member's_sign": {"agree": 3, "disagree": 0}, "on_each_pair's_order": {"agree": 3, "disagree": 0}, "mean_difference": -0.0233, "mean_absolute_difference_as_percent_of_the_mean_size": 3.4, "mean_absolute_difference_in_changes_between_members_as_percent_of_their_mean_size": 2.3}}}]}